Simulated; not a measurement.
{"formula": "V7Rh6", "space_group": "R-3m", "property": "plasma frequency and Fermi velocity", "method": {"name": "r²SCAN", "program": "The DFT code and BoltzTraP2 26.3.1", "known_error": "In our tests on 28 metals, its plasma frequencies missed the measured ones by 13% in the median and were mostly too high, most of all in the magnets Fe and FeSn, at 1.7 and 2.6 times the measured."}, "notes": ["BoltzTraP2 interpolated the bands from 9154 irreducible k-points. The sums over the Fermi surface are at 300 K, without spin–orbit coupling, averaged over magnetic domains. The plasma frequency is Drude's, unscreened. All electrons are taken to have one mean free path λ, which isn't calculated. Correlations that make electrons heavier are left out.", "These are the figures of the magnetic order that is given, and can change much with that order.", "The remaining notes are on the crystal's structure and ground state.", "r²SCAN can give a metal moments that are too large, or that the real one lacks, and can choose the wrong order.", "r²SCAN's large moments on V made several metals' volumes over 5% too large in our tests."], "caution": "The crystal's structure or ground state is in some doubt; see the notes after the results.", "structure": {"cell": {"a": 5.092, "c": 24.58}, "sites": [["V", "3a", 0, 0, 0], ["V", "6c", 0, 0, 0.1646], ["V", "6c", 0, 0, 0.3541], ["V", "6c", 0, 0, 0.4569], ["Rh", "18h", 0.1639, 0.8361, 0.7455]], "relaxed_in": "r²SCAN", "starting_structure": "a guess, made by putting other elements into a known structure and scaling its cell"}, "values": {"plasma_frequency_eV": 1.91, "rms_fermi_velocity_1e5_m_per_s": 1.6, "resistivity_times_mean_free_path_1e-16_ohm_m2": 24.2, "lowest_plasma_frequency_eV": 1.89, "highest_plasma_frequency_eV": 1.95, "resistivity_times_mean_free_path_along_best_axis_1e-16_ohm_m2": 22.4, "resistivity_times_mean_free_path_along_worst_axis_1e-16_ohm_m2": 25.2}, "ground_state": {"method": "r²SCAN", "program": "dft", "energy_above_hull_meV_per_atom": 197, "magnetic_order": "antiferromagnetic"}, "notes_on_the_results": {"notes": ["The plasma frequency is 1.89 eV in the ab plane and 1.95 along c, with a root mean square of 1.91. On their own k-mesh, these sums have 0.78 states per eV and atom at the Fermi level.", "The resistivity times λ is 25.2 × 10⁻¹⁶ Ω m² in the ab plane and 22.4 along c, with a harmonic mean of 24.2.", "The remaining notes are on the crystal's structure and ground state.", "In its magnetic order, a distortion shifts atoms by up to 0.02 Å, which is averaged out in the structure that is given."]}, "run_times": {"this_property": ["r²SCAN single point with band energies, 65 runs (26 atoms, 256 k-points, spin-polarised): from 83 s (bands at 72 k-points) to 5.8 min (bands at 269 k-points) on 16 vCPUs, summing to 3.2 h.", "BoltzTraP2, band interpolation and Boltzmann transport, 4 runs (26 atoms, 32 bands): from 7 s (174 irreducible k-points) to 14 s (1,162 irreducible k-points) on 4 vCPUs (AMD EPYC), summing to 37 s.", "BoltzTraP2, band interpolation and Boltzmann transport, 2 runs (26 atoms, 32 bands): 39 s (3,202 irreducible k-points) and 4.5 min (9,154 irreducible k-points) on 32 vCPUs (AMD EPYC).", "Together these used 54 vCPU-hours."]}}